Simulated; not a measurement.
{"formula": "La6PtCl11", "space_group": "C2/m", "property": "Bader charges", "method": {"name": "r²SCAN+rVV10, with Bader's analysis of the density", "program": "our DFT code", "known_error": "In our tests on over 100 crystals, our DFT code's and VASP's mean charges of an element differed by 0.01 e in the median, and by about 0.3 e at most, in perchlorates, where our DFT code's match a calculation with all the electrons."}, "notes": ["Sites are numbered by element in the order of the structure's list, and are given only where an element's atoms differ by 0.05 e or more.", "A Bader charge is not an oxidation state: in a salt it's usually smaller, and in an alloy it also counts how the atoms share the space.", "Our own script averages the atoms' charges, and gives any maximum of the density on a bond between two like atoms of a non-metal or metalloid to those atoms.", "The values leave out spin–orbit coupling.", "The remaining notes are on the crystal's structure and ground state.", "r²SCAN+rVV10 can choose the wrong magnetic order, or give one to a crystal that really has none."], "caution": "The crystal's structure or ground state is in some doubt; see the notes after the results.", "structure": {"cell": {"a": 10.416, "b": 12.867, "c": 7.495, "beta": 94.17}, "sites": [["La", "4i", 0.2034, 0, 0.2462], ["La", "8j", 0.1354, 0.1556, 0.7706], ["Pt", "2a", 0, 0, 0], ["Cl", "2c", 0, 0, 0.5], ["Cl", "4i", 0.3103, 0, 0.6353], ["Cl", "8j", 0.126, 0.2181, 0.3633], ["Cl", "8j", 0.1509, 0.3558, 0.9478]], "relaxed_in": "r²SCAN+rVV10", "starting_structure": "a guess, made by putting other elements into another crystal's structure, and relaxing or resizing it with learned potentials"}, "values": {"mean_charges_e": {"La": 1.82, "Pt": -2.46, "Cl": -0.77}, "charges_of_unlike_sites_e": {"La1": 1.73, "La2": 1.86, "Cl1": -0.8, "Cl2": -0.76, "Cl3": -0.78, "Cl4": -0.75}, "mean_basin_volumes_Å3": {"La": 22.3, "Pt": 36.9, "Cl": 29.1}}, "ground_state": {"method": "r²SCAN+rVV10", "program": "our DFT code", "energy_above_hull_meV_per_atom": 0, "magnetic_order": "ferromagnetic", "kind_of_order_is_decided_in_this_method": false}, "notes_on_the_results": {"notes": ["The basins leave out 2% of the cell, where the density is under 0.001 electrons per bohr³.", "The remaining notes are on the crystal's structure and ground state.", "The magnetic order is undecided, since a rougher run with opposed spins, which are slight within the atomic spheres, ended near or below parallel spins and wasn't followed up.", "In r²SCAN+rVV10, a gap as narrow as this crystal's is often half the real one, or less."]}, "run_times": {"this_property": ["Our DFT code, r²SCAN+rVV10 single point with Bader charges (18 atoms, 80 k-points, spin-polarised): 71 s on 16 vCPUs (Intel Xeon)."]}}